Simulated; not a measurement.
{"series": "Competing phases: perovskite BaTiO₃ with 4 K for Ba in 8 formula units, made neutral, with its cations in a quasi-random order, stress-free", "what_changes": "what makes it neutral", "about": "These values are gathered from the members' own records, and the series may have further members that aren't given here. A pair of members is compared in the methods that have both. The methods disagree on it if two put it in opposite orders, each by more than any stated margin, and it's otherwise too close to tell if one is within that margin. Signs are counted likewise. A percentage is null where the mean size is within the margin. Agreement between methods doesn't show that they're right.", "quantities": [{"quantity": "its energy over the compounds into which it could split, in meV per formula unit", "methods_and_checks": ["DFT in VASP at 0 K, in small ordered cells, from structures that the learned potential PET-MAD proposed. Each functional has its own relaxations, but for HSE06, which is on the r²SCAN+rVV10 structures. For such cells it has no check against measurements. A doped cell is one arrangement in one shape of cell, either of which can decide the sign of a change."], "members": [{"member": "4 Nb for Ti", "note": "As the cell repeats, its added K and Nb atoms form an endless network of sites under 4 Å apart.", "r²SCAN+rVV10": 59.8, "PBEsol": 46.9, "LDA": 53.6, "HSE06": 52.4}, {"member": "4 Ta for Ti", "note": "As the cell repeats, its added K and Ta atoms form an endless network of sites under 4 Å apart.", "r²SCAN+rVV10": 69.2, "PBEsol": 57.3, "LDA": 71.0, "HSE06": 55.3}], "agreement": {"margin": 1.5, "all methods": {"on_each_member's_sign": {"agree": 2, "disagree": 0}, "on_each_pair's_order": {"agree": 1, "disagree": 0}}, "PBEsol against r²SCAN+rVV10": {"on_each_member's_sign": {"agree": 2, "disagree": 0}, "on_each_pair's_order": {"agree": 1, "disagree": 0}, "mean_difference": -12.4, "mean_absolute_difference_as_percent_of_the_mean_size": 19.2, "mean_absolute_difference_in_changes_between_members_as_percent_of_their_mean_size": 10.6}, "LDA against r²SCAN+rVV10": {"on_each_member's_sign": {"agree": 2, "disagree": 0}, "on_each_pair's_order": {"agree": 1, "disagree": 0}, "mean_difference": -2.2, "mean_absolute_difference_as_percent_of_the_mean_size": 6.2, "mean_absolute_difference_in_changes_between_members_as_percent_of_their_mean_size": 85.1}, "HSE06 against r²SCAN+rVV10": {"on_each_member's_sign": {"agree": 2, "disagree": 0}, "on_each_pair's_order": {"agree": 1, "disagree": 0}, "mean_difference": -10.7, "mean_absolute_difference_as_percent_of_the_mean_size": 16.5, "mean_absolute_difference_in_changes_between_members_as_percent_of_their_mean_size": 69.1}}}]}